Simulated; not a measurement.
{"formula": "YMgPt2Ge2", "space_group": "P-3m1", "property": "orbital make-up of the electronic states", "method": {"name": "r²SCAN, with Löwdin's projections of the states", "program": "our DFT code", "known_error": "In our tests on 61 crystals, our DFT code and VASP agreed within 0.05 eV on a centre and 1 point on a share nine times in ten, but another choice of orbitals often changes a share by 10 to 60% of itself, and typically moves a centre by 0.1 eV, or by 0.3 for an early metal's d and 0.7 for a metal's p."}, "notes": ["Our DFT code projects the states on free atoms' orbitals, made orthogonal by Löwdin's method, and our own script averages over energy, so counts and shares are approximate.", "A shell's centre is the mean energy of the middle 80% of its filled states, over all its element's atoms, and its marks are the means around their 10% and 90% points. Its count includes its share of the bonds, so a formally empty shell has one too.", "Energies are from the Fermi level, and states are counted down to −12 eV, or −17 for Y 4d, Ge 4s and Ge 4p. A shell may have gaps between its marks, so its centre is a mean and needn't be a level. Weight in a distant band can pull a mark far out, and the centre too.", "Densities of states are of both spins, and are converged to about 5%, except beside narrow peaks and in dips. Those at the Fermi level are averaged over about 0.1 eV, so beside a steep edge they take in its tail.", "The rest of the states lies in shells that aren't named, such as most elements' outer s, or in no orbital, as between the atoms. Most metals' empty p shells aren't projected on, so their neighbours' counts and shares take in part of that weight.", "The d shell of Y is wide enough to take in part of the neighbours' states, so its weight in the filled states and at the Fermi level can be too high.", "These states are calculated without spin–orbit coupling, which would split Pt 5d."], "values": {"filled_shells": {"Y 4d": {"electrons_per_atom": 2.0, "centre_eV": -2.84, "lower_mark_eV": -7.7, "upper_mark_eV": -0.3}, "Pt 5d": {"electrons_per_atom": 9.1, "centre_eV": -3.81, "lower_mark_eV": -5.5, "upper_mark_eV": -2.1}, "Ge 4s": {"electrons_per_atom": 1.5, "centre_eV": -9.38, "lower_mark_eV": -10.9, "upper_mark_eV": -3.4}, "Ge 4p": {"electrons_per_atom": 3.2, "centre_eV": -3.67, "lower_mark_eV": -6.3, "upper_mark_eV": -0.6}}, "states_at_the_fermi_level_per_eV_per_atom": 0.38, "mean_states_per_eV_per_atom_in_ranges_from_the_fermi_level": {"−1.5 to 0 eV": 0.44, "−0.3 to 0 eV": 0.43, "0 to 0.3 eV": 0.36, "0 to 1.5 eV": 0.31}, "shares_at_the_fermi_level_percent": {"Ge 4p": 39, "Y 4d": 27, "Pt 5d": 22, "Ge 4s": 2, "the rest": 10}, "states_at_the_fermi_level_per_eV_per_atom_of_its_element": {"Y 4d": 0.61, "Pt 5d": 0.25, "Ge 4s": 0.025, "Ge 4p": 0.44}}, "structure": {"cell": {"a": 4.316, "c": 6.779}, "sites": [["Y", "1a", 0, 0, 0], ["Mg", "1b", 0, 0, 0.5], ["Pt", "2d", "1/3", "2/3", 0.2926], ["Ge", "2d", "1/3", "2/3", 0.7165]], "relaxed_in": "r²SCAN", "starting_structure": "a guess, made by putting other elements into a known structure and scaling its cell"}, "ground_state": {"method": "r²SCAN", "program": "our DFT code", "energy_above_hull_meV_per_atom": 18, "magnetic_order": "none"}, "notes_on_the_results": {"notes": ["Within 1.5 eV of the Fermi level the density of states, per eV and atom and averaged over about 0.1 eV, is highest (0.48) at −0.90 eV. Within 1.5 eV of the Fermi level it is lowest (0.18) at the upper end of that range."]}, "run_times": {"this_property": ["Our DFT code, r²SCAN single point with density of states (6 atoms, 600 k-points, 3,240-point k-mesh for the density of states): 12 s on 16 vCPUs (AMD EPYC)."]}}